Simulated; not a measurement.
{"series": "Adsorption of Pt(MeCp)Me3 on β-Si₃N₄(0001)", "what_changes": "how the surface is ended", "about": "These values are gathered from the members' own records, and the series may have further members that aren't given here. A pair of members is compared in the methods that have both. The methods disagree on it if two put it in opposite orders, each by more than any stated margin, and it's otherwise too close to tell if one is within that margin. Signs are counted likewise. A percentage is null where the mean size is within the margin. Agreement between methods doesn't show that they're right.", "quantities": [{"quantity": "adsorption energy, in eV", "methods_and_checks": ["Plane-wave PAW DFT, with one adsorbate in a periodic slab's cell. A learned potential proposed the poses, r²SCAN+rVV10 relaxed the best, and the other functionals took its lowest structure, which they relaxed again on metals and left as it was elsewhere, so another form may be lower in them. Each value is for the lowest structure found in which the adsorbate stays whole, counted from the clean slab and the free adsorbate, and is negative for binding. A member that reacted in every start, or in effect in its lowest structure, is missing. Reactions weren't searched for and no barrier was calculated, so a member with no remark on a lower product may be only metastable too. Members can also differ in their cell, as each one's coverage shows, and unlike surfaces in their slab's thickness and in how fully they're ended."], "members": [{"member": "bare β-Si₃N₄(0001)", "note": "0.7 per nm²; C bonded to the surface's Si at 1.89 Å, with 3 Pt–C bonds much stretched; counted from a metastable form of the clean slab; the search also met a lower product of a reaction, at -7.44 eV in r²SCAN+rVV10; its class is unchecked against measurements; its own record has a doubt", "r²SCAN+rVV10": -2.41, "rev-vdW-DF2": -2.07, "RPBE-D3": -2.13, "HSE06-D3": -2.68, "ωB97M-V": -2.45}, {"member": "β-Si₃N₄(0001) with 6.0 F and 6.0 NH per nm²", "note": "0.7 per nm²; no bond to the surface; its class is unchecked against measurements", "r²SCAN+rVV10": -0.6, "rev-vdW-DF2": -0.49, "RPBE-D3": -0.58, "HSE06-D3": -0.67, "ωB97M-V": -0.66}, {"member": "β-Si₃N₄(0001) with 6.0 NH₂ and 6.0 NH per nm²", "note": "0.7 per nm²; no bond to the surface; its class is unchecked against measurements", "r²SCAN+rVV10": -0.63, "rev-vdW-DF2": -0.52, "RPBE-D3": -0.65, "HSE06-D3": -0.7, "ωB97M-V": -0.69}, {"member": "β-Si₃N₄(0001) with 6.0 OH and 6.0 NH per nm²", "note": "0.7 per nm²; no bond to the surface; counted from a metastable form of the clean slab; its class is unchecked against measurements", "r²SCAN+rVV10": -0.65, "rev-vdW-DF2": -0.55, "RPBE-D3": -0.62, "HSE06-D3": -0.72, "ωB97M-V": -0.71}], "agreement": {"margin": 0.05, "all methods": {"on_each_member's_sign": {"agree": 4, "disagree": 0}, "on_each_pair's_order": {"agree": 3, "disagree": 0, "too_close_to_tell": 3}}, "rev-vdW-DF2 against r²SCAN+rVV10": {"on_each_member's_sign": {"agree": 4, "disagree": 0}, "on_each_pair's_order": {"agree": 3, "disagree": 0, "too_close_to_tell": 3}, "mean_difference": 0.165, "mean_absolute_difference_as_percent_of_the_mean_size": 15.4, "mean_absolute_difference_in_changes_between_members_as_percent_of_their_mean_size": 13.2}, "RPBE-D3 against r²SCAN+rVV10": {"on_each_member's_sign": {"agree": 4, "disagree": 0}, "on_each_pair's_order": {"agree": 3, "disagree": 0, "too_close_to_tell": 3}, "mean_difference": 0.0775, "mean_absolute_difference_as_percent_of_the_mean_size": 8.2, "mean_absolute_difference_in_changes_between_members_as_percent_of_their_mean_size": 16.7}, "HSE06-D3 against r²SCAN+rVV10": {"on_each_member's_sign": {"agree": 4, "disagree": 0}, "on_each_pair's_order": {"agree": 3, "disagree": 0, "too_close_to_tell": 3}, "mean_difference": -0.12, "mean_absolute_difference_as_percent_of_the_mean_size": 11.2, "mean_absolute_difference_in_changes_between_members_as_percent_of_their_mean_size": 11.0}, "ωB97M-V against r²SCAN+rVV10": {"on_each_member's_sign": {"agree": 4, "disagree": 0}, "on_each_pair's_order": {"agree": 3, "disagree": 0, "too_close_to_tell": 3}, "mean_difference": -0.055, "mean_absolute_difference_as_percent_of_the_mean_size": 5.1, "mean_absolute_difference_in_changes_between_members_as_percent_of_their_mean_size": 1.1}}}]}